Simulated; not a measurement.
{"formula": "PaSe2S", "space_group": "P2_1/m", "property": "orbital make-up of the electronic states", "method": {"name": "r²SCAN+rVV10, with Löwdin's projections of the states", "program": "our DFT code", "known_error": "In our tests on 61 crystals, our DFT code and VASP agreed within 0.05 eV on a centre and 1 point on a share nine times in ten, but another choice of orbitals often changes a share by 10 to 60% of itself, and typically moves a centre by 0.1 eV, or by 0.3 for an early metal's d and 0.7 for a metal's p."}, "notes": ["Our DFT code projects the states on free atoms' orbitals, made orthogonal by Löwdin's method, and our own script averages over energy, so counts and shares are approximate.", "A shell's centre is the mean energy of the middle 80% of its filled states, over all its element's atoms, and its marks are the means around their 10% and 90% points. Its count includes its share of the bonds, so a formally empty shell has one too.", "Energies are from the Fermi level, and states are counted down to −12 eV, or −17 for Pa 6d, Se 4p and S 3p. A shell may have gaps between its marks, so its centre is a mean and needn't be a level. Weight in a distant band can pull a mark far out, and the centre too.", "In reality the 5f states of Pa are much changed by spin–orbit coupling and by correlation, which are left out, so their figures are only a rough guide.", "Densities of states are of both spins, and are converged to about 5%, except beside narrow peaks and in dips. Those at the Fermi level are averaged over about 0.1 eV, so beside a steep edge they take in its tail.", "The rest of the states lies in shells that aren't named, such as most elements' outer s, or in no orbital, as between the atoms. Most metals' empty p shells aren't projected on, so their neighbours' counts and shares take in part of that weight.", "The d shell of Pa is wide enough to take in part of the neighbours' states, so its weight in the filled states and at the Fermi level can be too high.", "These states are calculated without spin–orbit coupling, which would split Se 4p.", "The remaining notes are on the crystal's structure and ground state.", "Few compounds of Pa have been made, so a missing competing phase is likelier than usual."], "caution": "The crystal's structure or ground state is in some doubt; see the notes after the results.", "structure": {"cell": {"a": 5.405, "b": 3.978, "c": 9.178, "beta": 98.5}, "sites": [["Pa", "2e", 0.2095, 0.25, 0.3388], ["Se", "2e", 0.0867, 0.25, 0.8283], ["Se", "2e", 0.5793, 0.25, 0.8293], ["S", "2e", 0.7375, 0.25, 0.4511]], "relaxed_in": "r²SCAN+rVV10", "starting_structure": "a guess, made by putting other elements into another crystal's structure, and relaxing or resizing it with learned potentials"}, "values": {"filled_shells": {"Pa 6d": {"electrons_per_atom": 2.7, "centre_eV": null, "lower_mark_eV": null, "upper_mark_eV": -2.2}, "Pa 5f": {"electrons_per_atom": 1.6, "centre_eV": -2.14, "lower_mark_eV": -4.3, "upper_mark_eV": -0.1}, "Se 4p": {"electrons_per_atom": 4.1, "centre_eV": -3.09, "lower_mark_eV": -5.6, "upper_mark_eV": -1.5}, "S 3p": {"electrons_per_atom": 4.3, "centre_eV": -4.05, "lower_mark_eV": -5.5, "upper_mark_eV": -2.3}}, "states_at_the_fermi_level_per_eV_per_atom": 0.56, "mean_states_per_eV_per_atom_in_ranges_from_the_fermi_level": {"−1.5 to 0 eV": 0.22, "−0.3 to 0 eV": 0.33, "0 to 0.3 eV": 1.03, "0 to 1.5 eV": 2.18}, "shares_at_the_fermi_level_percent": {"Pa 5f": 80, "Se 4p": 13, "Pa 6d": 4, "S 3p": 1, "the rest": 2}, "states_at_the_fermi_level_per_eV_per_atom_of_its_element": {"Pa 6d": 0.096, "Pa 5f": 1.8, "Se 4p": 0.14, "S 3p": 0.018}}, "ground_state": {"method": "r²SCAN+rVV10", "program": "our DFT code", "energy_above_hull_meV_per_atom": 0, "magnetic_order": "ferromagnetic", "kind_of_order_is_decided_in_this_method": false}, "notes_on_the_results": {"notes": ["Part of Pa 6d lies far down, among the s bands, which pull its lower mark down to −13.6 eV, and can pull its centre too, which comes out at −5.41 eV, so neither is given as a value.", "Within 1.5 eV of the Fermi level the density of states, per eV and atom and averaged over about 0.1 eV, is highest (3.67) at +0.60 eV. It stays above half of that from +0.28 to +1.28 eV. Within 1.5 eV of the Fermi level it is lowest (0.12) at −0.55 eV.", "The remaining notes are on the crystal's structure and ground state.", "The magnetic order is undecided, since the lowest states are too close to rank with confidence. DFT often gives a metal weak moments that the real one lacks, so this one's may not be real."]}, "run_times": {"this_property": ["Our DFT code, r²SCAN+rVV10 single point with density of states, 2 runs (8 atoms, 1,632-point k-mesh for the density of states, spin-polarised): 52 s (252 k-points) and 1.9 min (840 k-points) on 16 vCPUs (AMD EPYC)."]}}